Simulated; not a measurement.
{"material": "amorphous Ge₂₁Se₆₄.₈S₁₄.₂", "family": "chalcogenide glasses", "design": {"Ge": 21, "As": 0, "Sb": 0, "Si": 0, "Ga": 0, "chalcogens": {"Se": 82, "S": 18}}, "nominal_atomic_percent": {"Ge": 21, "Se": 64.78, "S": 14.22}, "method": "One small cell of this glass, which a learned potential quenched from the melt. r²SCAN-D3 in the DFT code relaxed the atoms without spin, in a cell whose volume the potential had set, and HSE06 was run on the result. A gap lies between a cell's highest filled and lowest empty levels at Γ. The gap without tail states leaves about four orbitals per hundred atoms out of each band. The formation energy is from the elements' crystals, with no correction. The quench is many orders of magnitude faster than any real melt's, and the glass has no hydrogen or pores, so a deposited film may be denser or lighter. This composition may crystallise or unmix when it is really melted. In tests r²SCAN-D3 lowered the potential's resting cells by 20 to 75 meV/atom, so the potential's structures are approximate.", "check_against_measurements": "None of these values has been checked against measurements.", "atoms_in_the_cell": {"Ge": 17, "S": 12, "Se": 53}, "shows_crystalline_order": false, "formation_energy_ev_per_atom": -0.098, "r2scan_gap_ev": 1.563, "r2scan_gap_without_tail_states_ev": 1.861, "hse06_gap_ev": 2.19, "hse06_gap_without_tail_states_ev": 2.515, "relaxation": {"converged": true, "steps": 20, "energy_change_ev": -2.102, "largest_force_left_ev_per_angstrom": 0.037}, "structure_from_the_learned_potential": {"cubic_cell_side_angstrom": 13.795, "positions_angstrom": {"Ge": [[6.886, 5.209, 4.877], [12.656, 5.228, 2.919], [10.908, 4.491, 13.6], [0.713, 9.507, 10.373], [8.308, 11.719, 1.758], [4.482, 7.149, 5.068], [8.324, 2.768, 6.345], [6.783, 0.29, 13.387], [1.374, 3.005, 2.143], [7.915, 3.021, 12.376], [13.301, 4.643, 11.534], [3.162, 3.93, 10.574], [10.222, 11.974, 6.199], [10.633, 11.095, 13.632], [1.153, 6.151, 8.929], [3.015, 12.391, 9.878], [1.127, 0.162, 2.64]], "S": [[0.306, 1.928, 3.785], [7.193, 3.794, 3.164], [3.692, 1.757, 10.724], [8.491, 11.169, 9.223], [8.093, 3.302, 10.15], [9.972, 1.896, 7.603], [12.99, 5.178, 9.387], [8.535, 4.989, 6.347], [5.073, 5.114, 10.794], [10.705, 8.009, 1.535], [0.568, 4.974, 1.491], [4.196, 12.374, 6.578]], "Se": [[8.307, 2.109, 4.047], [2.6, 7.167, 3.589], [4.771, 6.274, 12.627], [5.768, 2.427, 13.216], [3.805, 12.015, 12.121], [5.039, 12.44, 8.595], [11.965, 7.494, 3.276], [2.518, 4.308, 8.357], [8.101, 12.187, 7.316], [1.143, 7.388, 6.892], [4.783, 4.979, 5.959], [9.032, 1.019, 13.011], [7.671, 9.128, 8.98], [11.94, 11.8, 7.806], [11.282, 12.033, 11.555], [11.857, 2.849, 12.15], [10.654, 13.78, 4.693], [1.276, 1.246, 0.53], [1.252, 10.456, 3.519], [6.611, 7.407, 4.08], [3.075, 10.516, 2.049], [8.042, 10.55, 3.82], [13.327, 4.582, 5.112], [12.029, 9.451, 7.696], [12.252, 6.312, 12.839], [11.595, 1.546, 6.18], [12.118, 9.331, 0.455], [6.43, 13.164, 1.741], [6.264, 2.111, 7.344], [10.461, 12.698, 1.584], [12.247, 8.807, 9.942], [2.071, 7.568, 10.599], [2.011, 0.773, 9.748], [3.686, 3.329, 2.651], [4.056, 8.795, 6.74], [8.403, 10.328, 13.629], [12.829, 6.619, 6.187], [6.059, 12.58, 11.653], [3.329, 13.436, 3.405], [10.926, 3.854, 2.112], [5.698, 9.032, 10.298], [5.161, 10.58, 5.649], [1.729, 4.411, 12.376], [7.212, 1.438, 9.407], [6.409, 7.964, 12.275], [0.777, 10.504, 12.567], [1.545, 10.948, 8.702], [10.208, 10.134, 4.684], [8.636, 5.093, 13.256], [3.93, 1.722, 4.362], [13.479, 12.558, 12.23], [13.536, 12.043, 2.64], [3.536, 8.203, 1.712]]}}, "structure_relaxed_by_dft": {"cubic_cell_side_angstrom": 13.795, "positions_angstrom": {"Ge": [[6.717, 5.554, 4.793], [12.596, 5.132, 2.87], [10.838, 4.316, 13.577], [0.678, 9.751, 10.195], [8.556, 11.727, 1.95], [4.068, 7.004, 5.252], [8.478, 3.205, 6.152], [6.785, 0.155, 13.468], [1.524, 3.117, 2.052], [7.782, 2.863, 12.385], [13.136, 4.493, 11.493], [3.192, 3.942, 10.523], [10.069, 11.874, 6.269], [10.899, 11.084, 0.088], [0.831, 6.194, 8.986], [3.205, 12.49, 9.954], [1.482, 0.232, 2.588]], "S": [[0.528, 1.957, 3.692], [7.337, 4.439, 2.983], [3.954, 1.88, 10.217], [8.868, 10.146, 9.301], [8.103, 3.423, 10.263], [10.463, 2.505, 6.951], [12.791, 4.979, 9.356], [8.466, 5.434, 6.199], [5.1, 4.91, 11.232], [10.872, 7.949, 1.433], [0.542, 5.024, 1.454], [4.373, 12.111, 6.734]], "Se": [[7.775, 2.504, 3.965], [2.029, 7.154, 3.992], [4.445, 6.444, 12.725], [5.673, 2.223, 13.269], [3.872, 11.902, 12.193], [5.252, 12.634, 8.729], [11.839, 7.381, 3.321], [2.505, 4.654, 8.395], [8.42, 11.898, 8.001], [0.547, 7.272, 6.877], [4.818, 4.861, 6.017], [8.97, 0.855, 12.82], [7.387, 8.554, 8.984], [12.288, 12.357, 6.909], [11.206, 12.026, 11.736], [11.781, 2.654, 12.125], [9.335, 13.659, 4.871], [1.52, 1.32, 0.472], [2.024, 10.804, 3.825], [5.994, 7.658, 4.018], [3.548, 9.977, 2.307], [7.961, 10.575, 3.967], [13.079, 4.338, 5.083], [12.76, 10.055, 7.121], [12.104, 6.159, 12.811], [11.126, 1.366, 5.189], [12.359, 9.205, 0.31], [6.693, 13.172, 1.923], [6.753, 2.066, 7.36], [10.764, 12.585, 1.93], [12.266, 9.478, 9.336], [1.597, 7.61, 10.74], [2.094, 0.787, 9.636], [3.804, 3.634, 2.515], [3.878, 8.383, 7.187], [8.651, 10.369, 0.0], [12.328, 6.218, 6.27], [6.198, 12.249, 11.893], [3.686, 13.774, 3.487], [10.941, 3.675, 2.07], [5.596, 9.162, 10.381], [5.173, 10.171, 6.204], [1.613, 4.215, 12.255], [7.947, 1.447, 9.261], [6.069, 8.075, 12.419], [0.804, 10.779, 12.362], [1.832, 11.077, 8.623], [9.959, 9.872, 4.974], [8.542, 4.874, 13.352], [3.945, 2.154, 4.321], [13.407, 12.762, 11.94], [0.348, 11.94, 2.642], [2.677, 7.794, 1.863]]}}, "run_times": ["a learned potential's quench at 0.5 K/ps in LAMMPS, 4 melts to a run, 4 runs (400 to 401 atoms): 4,035 to 5,575 s each on 4 vCPUs (AMD EPYC, Intel Xeon).", "a learned potential's quench of 6 small cells in LAMMPS (80 atoms): 322 s on 4 vCPUs (AMD EPYC).", "r²SCAN-D3 relaxation, 6 runs (80 to 82 atoms): 131 to 440 s each on 16 vCPUs (AMD EPYC, Intel Xeon).", "r²SCAN-D3 single point, 6 runs (80 to 82 atoms): 9 to 19 s each on 16 vCPUs (AMD EPYC, Intel Xeon).", "HSE06 single point, 6 runs (80 to 82 atoms): 40 to 72 s each on 16 vCPUs (AMD EPYC, Intel Xeon)."]}